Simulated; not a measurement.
{"film": "amorphous In–Zn oxide (In:Zn = 1:2)", "defect": "one Cl in place of an O", "series": "Cl atoms in place of O in amorphous In–Zn oxide (In:Zn = 1:2), from site to site", "method": "Plane-wave PAW DFT in our DFT code, at the one k-point (¼, ¼, ¼) and at the film's own fixed lattice. r²SCAN found the structures, with the middle of a smooth cutoff at 330 eV in the searches and then at 540 eV. HSE06, DD-PBE0 and HISS are single points at those structures, at 510 eV. DD-PBE0 has 1/ε∞ = 0.249 of exact exchange, by the film's calculated ε∞, and HISS is a double range-separated hybrid. An even number of electrons was relaxed without spin, and then tested for a lower magnetic state in r²SCAN, but not in the hybrids. \"HSE06, relaxed\" is no single point, but has each structure converged again in HSE06. At each charge DFT relaxed starting structures about the site. Where a first round of those gave a form of the wanted sort, with an even number of electrons, a learned potential proposed more. The lowest form of that sort was taken, which needn't be the lowest in the cell. Where hops were searched, it then settled, step by step, into any lower minimum that it reaches with its charge kept, either over less than 0.2 eV or, if that minimum is no hop away, by a way no higher than its lowest hop. The film wasn't annealed about it. At +1 it's the ion Cl⁻ at the chosen O's site, or within 2.5 Å of it. At −1, r²SCAN searched for a form that traps two further electrons on metals, of which one lies within 4.2 Å of that site or of the ion. Where there is none, or the level (+1/−1) lies over the conduction edge, it's a shallow donor as far as this search shows, and any such trap is at most metastable. Its starts had the ion at or beside its site, so that form and level are for an ion that has had no time to diffuse away. Parting into a neutral vacancy and a distant ion is often lower, and is estimated apart, where both were calculated. That adds the vacancy's formation energy to that of the added ion that is its cell's lowest in r²SCAN, with no interaction or barrier. Charge 0 wasn't searched, since all three traps of one electron that we tested gave it to the band in a larger cell. A hop moves the defect by over 1.5 Å, or changes which anions are bonded to each other. It keeps its charge all the way, and in r²SCAN has a barrier back of at least 0.15 eV. Ways on which the charge leaves for a band weren't aimed at, and don't count. A move of under 2.5 Å counts only if the ion both loses a metal and gains one. Changing places with an O was hardly searched. A hop may only cross the void that it's in, and leaving that can take several times as much, so the lowest doesn't show how mobile it is. Its hops were aimed at places between the film's atoms. Most leave its own site vacant, though an O may move in. Those by way of a second vacancy, which may be far lower, weren't searched. A hop's barrier is r²SCAN's highest saddle over the start, with no zero-point energy or correction for images. Where it has several, those within 0.1 eV of that one were tested too, and some lower ones, as where its prefactor is large. Its rate adds the waiting time over any of them that lengthens the wait by a quarter or more in some method. An untested one may still be the slowest. A rate is along that one way, and counts no time in any minimum but the start. A hop's end may fall further. A single hop may be undone, so these aren't the activation energies of diffusion. Climbing-image nudged elastic bands (NEBs) ran towards the likeliest neighbouring minima. A saddle was sought at each hump, and any that converged was relaxed down both sides, until saddles, or NEBs with no hump, joined the two ends, or a few rounds had run. The lowest hops found are given, with each sort of end in turn. Rates are from harmonic transition-state theory with quantum modes and no thermal expansion, times Skodje and Truhlar's tunnelling factor for a parabolic barrier. A prefactor is one saddle's rate divided by exp(−barrier/kT), so it includes the zero-point energy, which the barrier leaves out. Every method's rate has r²SCAN's prefactor, in which any other mode within 15 cm⁻¹ of zero counts as 15. The modes are the whole cell's, at the lower cutoff. Structures and charges are r²SCAN's. A way that was still unjoined after a few rounds of NEBs was dropped, unless those put it under every joined hop, in which case more were run. In, Ga and Zn count as bonded to O, F or N within 2.65, 2.35 and 2.5 Å, and to Cl within 0.35 more. Two anions are bonded within 2.1 Å, or 2.3 with Cl. A metal's count of O leaves out an added O₂. Its bond to O is broken or made if it passes that length by 0.15 Å on both sides.", "film's_making": "The film is modelled by 7 cubic, periodic and stoichiometric cells of 156 atoms, with no surface and no hydrogen of their own. A learned potential cooled each from a melt, at 10 K/ps from 1,900 to 700 K, at no pressure. 1 more of this film's cells was dropped for beginning to crystallise. r²SCAN relaxed the cells to zero pressure, though a cube keeps a shear stress of about 1 GPa, and aged them: it put a vacancy (neutral, and +2) or a proton at each O, or a hydride beside each metal atom, relaxed, undid that and relaxed again, and kept any form that was over 0.04 eV lower with no O–O or metal–metal bond. A wider search can still find lower ones. A sputtered or ALD film isn't made so, and its structure may differ.", "known_errors": "At 14 sites of seven such defects in two compositions, r²SCAN's search was repeated with about twice the starts and paths. Two, of F and Cl in an O's place, found lower starts and hadn't ended. Of the others' 14 lowest barriers, eight stayed within 0.05 eV, and six fell, by 3 to 23%, so a lower hop is often missed. Converged again in cells four times as large, in r²SCAN at the lower cutoff, 13 barriers moved by 0.06 eV (root mean square; 4% of their mean), and one of them by about 20%. Another, which moves 26 atoms, didn't converge there. At the same structures, 94 r²SCAN barriers, none of them O₂'s, differed in VASP by 0.05 eV (root mean square; 4% of their mean), and the oxide ion's by 9%. Against the RPA at the same structures, 131 barriers of F, Cl, N₂ and the oxide ion differed by 8% in r²SCAN, 4% in HSE06, 5% in DD-PBE0 and 14% in HISS (root mean squares, over their mean of 1.3 eV). These defects' prefactors weren't tested, and nor was the harmonic approximation.", "lab_check": "We know of no measured barrier or rate that is surely this defect's, so these values are unchecked.", "cell": {"atoms": "In24 Zn48 O84", "side_Å": 12.53, "film's_density_g/cm³": 6.17}, "site": "cell 2, site 96 (In2Zn2), an O that was chosen at random, apart from its cell's others", "charges": [{"charge": "+1", "start": {"it_is": "a chloride ion", "its_anions": [{"atom": "Cl", "its_metals_(and_how_many_O_each_has)": "Zn at 2.33 Å (3 O), Zn at 2.55 Å (4 O), In at 2.63 Å (5 O)", "Bader_charge_e": -0.66}]}, "search": "36 relaxations at neighbouring places, 13 NEBs and 11 saddles, some of which may be the same", "hops": [{"hop": "Cl moves to another place", "its_move_Å": 2.28, "its_metals": {"kept": "In", "lost": "Zn2", "gained": "Zn2"}, "from_its_site_at_the_start_and_the_end_Å": [0.6, 2.5], "an_O_ends_within_1_Å_of_where_it_was": false, "saddles_on_the_way": 2, "film's_change": {"furthest_move": "O by 2.36 Å", "move_over_0.5_Å": "5 O, 1 Cl, 2 Zn and 2 In", "bonds_broken": "3 In–O and 4 Zn–O", "bonds_made": "2 In–O and 2 Zn–O"}, "saddle": {"its_unstable_mode_moves_most": "Cl", "its_anions": [{"atom": "Cl", "its_metals_(and_how_many_O_each_has)": "In at 2.47 Å (4 O), Zn at 2.57 Å (3 O), Zn at 2.61 Å (4 O)", "Bader_charge_e": -0.66}], "atoms_within_3.5_Å_of_the_moving_Cl_xyz": "Cl 0.00 0.00 0.00; In -1.81 -0.07 -1.68; Zn 2.41 0.83 -0.37; Zn -0.59 -0.98 2.35; O 1.11 0.07 2.53; O -0.17 -2.67 1.39; O -1.46 1.99 -1.79; Zn -2.22 1.54 1.49; O 2.25 0.36 -2.16; O -0.64 2.64 1.59; Zn 0.79 -3.05 -0.22; O -0.64 -1.20 -2.92; O -2.55 -1.96 -0.91; O 2.13 2.54 0.44; In -0.32 3.37 -0.33", "imaginary_wavenumber_cm⁻¹": 37}, "end": {"it_is": "a chloride ion", "its_anions": [{"atom": "Cl", "its_metals_(and_how_many_O_each_has)": "Zn at 2.31 Å (3 O), Zn at 2.52 Å (3 O), In at 2.70 Å (4 O)", "Bader_charge_e": -0.67}]}, "end_over_the_start_eV": {"r²SCAN": -0.11, "HSE06": -0.18, "DD-PBE0": -0.18, "HISS": -0.44, "HSE06, relaxed": -0.19}, "barrier_eV": {"r²SCAN": 0.68, "HSE06": 0.59, "DD-PBE0": 0.59, "HISS": 0.39, "HSE06, relaxed": 0.58}, "barrier's_range_across_methods": {"eV": 0.29, "percent_of_their_mean": 52}, "zero-point_change_eV": 0.07, "rates": {"100 °C": {"prefactor_THz": 1.0, "log10_of_the_rate_per_second": {"r²SCAN": 2.8, "HSE06": 4.0, "DD-PBE0": 4.0, "HISS": 6.7, "HSE06, relaxed": 4.2}, "range_in_decades": 4.0}, "250 °C": {"prefactor_THz": 1.5, "log10_of_the_rate_per_second": {"r²SCAN": 5.6, "HSE06": 6.5, "DD-PBE0": 6.5, "HISS": 8.4, "HSE06, relaxed": 6.6}, "range_in_decades": 2.8}, "400 °C": {"prefactor_THz": 1.8, "log10_of_the_rate_per_second": {"r²SCAN": 7.1, "HSE06": 7.8, "DD-PBE0": 7.8, "HISS": 9.3, "HSE06, relaxed": 7.9}, "range_in_decades": 2.2}}}], "barriers_of_the_other_hops_that_were_found,_in_r²SCAN_at_the_lower_cutoff_eV": [2.27], "notes": ["While its hops were searched, it settled 0.20 eV under the first search's lowest form, in r²SCAN, and they start from there.", "r²SCAN's search also met a minimum 0.11 eV under the start, with the defect 2.3 Å away and 10 of the atoms moved by over 0.5 Å."]}], "note_on_the_runs": "A run of rough relaxations has up to four, with the time of all and the steps of the longest.", "run_times": ["rough r²SCAN relaxations of a search, in our DFT code, 10 runs (156 atoms): 486 to 2,474 s each on 4 vCPUs (AMD EPYC, Intel Xeon).", "rough r²SCAN bands, with their saddles and descents, in our DFT code, 13 runs (156 atoms): 150 to 2,791 s each on 4 vCPUs (AMD EPYC, Intel Xeon).", "r²SCAN saddle search and single point, in our DFT code (156 atoms): 185 s on 8 vCPUs (AMD EPYC).", "single points in HSE06, DD-PBE0, HISS, with the search for lower states, in our DFT code, 2 runs (156 atoms): 40 to 54 s each on one H100.", "HSE06 saddle search and single point, in our DFT code (156 atoms): 35 s on one H100.", "r²SCAN relaxation and single point, in our DFT code (156 atoms): 189 s on 8 vCPUs (AMD EPYC).", "HSE06 relaxation and single point, in our DFT code (156 atoms): 34 s on one H100.", "the whole cell's rough r²SCAN force constants, by finite differences, in our DFT code, 2 runs (156 atoms): 170 to 184 s each on one H100."]}